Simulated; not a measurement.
{"material": "Im-3m Ra(100) on Fdd2 Sr₃As₄(110)", "family": "metals on semiconductors and insulators", "design": {"substrate": "Sr3As4", "film": "Ra", "fit": 1}, "method": "One abrupt interface between two stoichiometric slabs in vacuum, at 0 K, with the film strained to the substrate. Indices are on the axes of each space group's standard setting. Each crystal was relaxed beforehand in r²SCAN+rVV10 in VASP. The learned potential PET-MAD ranked its faces and endings, and with D3 chose the arrangement, and but for magnetic metals and some other magnets set the film's thinning and inner displacements and each slab's far face, which DFT holds as they are. r²SCAN+rVV10 in our DFT code (PAW, 480 eV, dipole correction) relaxed up to 6 Å on each side of the interface, and the same atoms of each slab alone, for up to three pairs of endings. The values are those of the pair with the highest work of separation less the cost of its two cuts, which is the potential's less what the bare slabs gain in DFT. Band edges are those of the unstrained bulk crystals in HSE06, plus any spin–orbit shift from r²SCAN in VASP, lined up by the atoms' potentials in each slab's middle, and followed to the interface along any field there.", "check_against_measurements": {"summary": "The barriers were compared with published measurements on 249 pairs, whatever face was measured and with a pair's two barriers related by its measured gap, and were 0.45 eV off for electrons and 0.53 for holes (root mean square), with the largest misses on wide gaps. Their differences between two substrates under one metal beat predicting none, though for electrons only narrowly without the gaps of over 5 eV, but those between two metals on one substrate didn't: they were 0.44 eV off against 0.38, though 70% of those measured at 0.2 eV or more had the right sign. The works were compared with those of 62 pairs, mostly from liquid drops on ceramics or glass and then raised by 28% (the median by which the solid metals' calculated surface energies exceed their liquids' measured surface tensions), and were 0.76 J/m² too high on average, most of all on nitrides, SiC and diamond, and their differences were worse than predicting none (1.04 against 0.54 J/m²). The dipole is unchecked. Where two metals' barriers were calculated to differ by 0.65 eV or more, the measured difference was typically a third of that, so a ranking of metals is the calculation's, and may not hold in real contacts. The 25 electron barriers that were calculated at 0.6 eV or less, with 1.5 eV or more for holes, were 0.5 eV too low on average. About a fifth of the library was added after this comparison: most of its magnets, ordered alloys and semimetals, every crystal of over 24 atoms, and those with Pr, Nd or a noble gas. Eleven electron barriers with those metals, seven of them Cr's, were then 0.77 eV off, or 0.43 without Cr on BN, which was 2.2 eV too low. Three more were stopped unfinished.", "properties": {"electron barrier": {"bar": "missed, with an error in a change of substrate of 0.63 eV, against a bar of 0.40 and 1.31 for predicting no change", "least_change_taken_as_resolved": "0.65 eV"}, "hole barrier": {"bar": "missed, with an error in a change of substrate of 0.80 eV, against a bar of 0.40 and 1.71 for predicting no change", "least_change_taken_as_resolved": "0.8 eV"}}, "failed": {"a barrier's change between two metals on one substrate": "an error of 0.44 eV, against a bar of 0.40 and 0.38 for predicting no change", "work of separation": "an error in a change of 1.04 J/m², against a bar of 0.45 and 0.54 for predicting no change"}}, "known_limit": "Against measurements of liquid metals on crystals with a gap, this method's works of separation did worse than predicting no change. They are those of ideal, clean faces, and can be many times the measured ones, above all on diamond, SiC and nitrides. Our DFT code often warns that a k-mesh, which is shifted off Γ, lacks the crystal's symmetry. For 107 bulk crystals with that warning, the HSE06 gaps were within 0.1 eV of VASP's. Its effect on the slabs is untested.", "warnings": ["Nothing tests how far the two crystals would react in time, or whether this interface could be grown. Other faces, endings or oxygen contents can give very different values."], "caution": "Some of these results are doubtful; see the notes after them.", "substrate": {"formula": "Sr3As4", "space_group": "Fdd2", "lattice_lengths_A": [14.872, 17.891, 5.984], "face": "(110)", "cells_in_the_ending": 1, "outer_planes_before_relaxing": "As, Sr₂ at 0.9 Å, As₃ at 1.8 Å, Sr₂ at 2.8 Å (the cut goes through a plane of As₂, and leaves it partly filled, with As)", "on_the_relaxed_bare_face": "each element's outermost atom lies at a depth of 0.0 Å for As and 0.8 Å for Sr", "hse06_gap_eV": 1.13, "r2scan_rvv10_gap_without_spin_orbit_coupling_eV": 0.83, "spin_orbit_coupling_included": true, "bare_ionisation_energy_eV": 4.06, "bare_electron_affinity_eV": 2.93}, "film": {"formula": "Ra", "space_group": "Im-3m", "lattice_lengths_A": [5.197, 5.197, 5.197], "face": "(100)", "cells_in_the_ending": 1, "outer_planes_before_relaxing": "Ra, Ra at 2.6 Å", "note": "The lattice lengths are the unstrained crystal's, and the bare levels the strained film's.", "bare_work_function_eV": 2.32}, "fit": "5 cells of Ra(100) on 2 of Sr₃As₄(110), with [012] along [1-10], in 139.2 Å² and 137 atoms; the film is strained by +3.0% and +0.1% in the plane and −0.9% along its normal", "values": {"electron_barrier_eV": 0.23, "hole_barrier_eV": 0.9, "work_of_separation_J_per_m2": 1.06, "shortest_distance_across_A": 3.17, "interface_dipole_eV": -0.84}, "standard_errors": {}, "definitions": {"electron_barrier_eV": "The substrate's conduction edge less the Fermi level.", "hole_barrier_eV": "The Fermi level less the substrate's valence edge.", "work_of_separation_J_per_m2": "The energy to part the interface into two relaxed slabs, with the film still strained.", "shortest_distance_across_A": "The shortest distance between an atom of the substrate and one of the film.", "interface_dipole_eV": "How far joining raises the film's levels against the substrate's, from where a common vacuum level puts them."}, "search": ["the learned potential PET-MAD, with D3's dispersion, relaxed 32 placings, and has a work of separation of 1.16 J/m² for this one", "Sr₃As₄ ends, before relaxing and in one cell of its face, in As, Sr₂ at 0.9 Å, As₃ at 1.8 Å, Sr₂ at 2.8 Å (the cut goes through a plane of As₂, and leaves it partly filled, with As)"], "other_endings": [], "bonding": "shortest distance across 3.17 Å (Ra–As, the film's atom first); contacts within 1.17 times their covalent radii and 0.7 Å of both atoms' shortest: Ra–As 12.2 per nm² at 3.17–3.89 Å, Ra–Sr 1.4 per nm² at 3.83–3.91 Å", "structure": {"cell_A": [[0.0, 11.632, 0.0], [-11.967, 0.0, 0.0], [0.0, 0.0, 50.4]], "symbols": "As Sr Sr As As As Sr Sr As As As Sr Sr As As Sr Sr As As As Sr Sr As As As Sr Sr As As Sr Sr As As As Sr Sr As As As Sr Sr As As Sr Sr As As As Sr Sr As As As Sr Sr As As Sr Sr As As As Sr Sr As As As Sr Sr As As Sr Sr As As As Sr Sr As As As Sr Sr As As Sr Sr As As As Sr Sr As As As Sr Sr As As Sr Sr As As As Sr Sr As As As Sr Sr As Ra Ra Ra Ra Ra Ra Ra Ra Ra Ra Ra Ra Ra Ra Ra Ra Ra Ra Ra Ra Ra Ra Ra Ra Ra", "substrate_atoms": 112, "positions_from_the_learned_potential_A": [[-11.87, 8.87, 7.64], [-4.64, 6.18, 8.5], [-0.08, 0.09, 8.62], [-6.02, 3.26, 9.21], [-1.54, 5.22, 9.33], [-4.28, 9.26, 9.43], [-2.99, 2.77, 10.51], [-1.42, 8.39, 10.34], [-4.43, 7.59, 11.35], [-1.68, 0.03, 11.19], [-5.95, 1.85, 11.34], [-0.16, 4.96, 12.24], [-4.64, 10.7, 12.31], [-0.11, 7.98, 13.15], [-3.1, 4.15, 13.29], [-1.65, 1.41, 14.14], [-3.14, 7.19, 14.19], [-2.98, 10.29, 15.07], [-4.6, 0.53, 15.11], [-1.48, 4.54, 15.12], [-5.98, 9.51, 16.08], [-4.48, 3.69, 16.08], [-1.48, 2.84, 17.03], [-4.6, 6.85, 17.04], [-2.98, 8.72, 17.09], [-3.14, 0.19, 17.96], [-1.65, 5.97, 18.01], [-3.1, 3.23, 18.87], [-0.11, 11.03, 19.01], [-4.64, 8.29, 19.86], [-0.15, 2.43, 19.91], [-5.97, 5.54, 20.79], [-1.61, 7.41, 20.83], [-4.47, 11.42, 20.84], [-2.98, 4.75, 21.8], [-1.49, 10.57, 21.8], [-4.47, 9.72, 22.75], [-1.61, 2.1, 22.76], [-5.97, 3.97, 22.81], [-0.15, 7.07, 23.68], [-4.64, 1.22, 23.73], [-0.11, 10.11, 24.59], [-3.14, 6.3, 24.73], [-1.6, 3.64, 25.54], [-3.07, 9.36, 25.49], [-2.81, 0.88, 26.27], [-4.66, 2.55, 26.56], [-1.5, 6.71, 26.52], [-5.86, 11.37, 27.49], [-4.66, 5.77, 27.43], [-1.58, 5.15, 28.53], [-4.77, 8.35, 29.79], [-2.92, 11.01, 28.26], [-3.01, 2.45, 29.04], [-1.75, 8.19, 29.2], [-3.09, 2.58, 32.01], [-5.89, 8.87, 7.64], [-10.63, 6.18, 8.5], [-6.06, 0.09, 8.62], [-0.03, 3.26, 9.21], [-7.53, 5.22, 9.33], [-10.27, 9.26, 9.43], [-8.97, 2.77, 10.51], [-7.41, 8.39, 10.34], [-10.41, 7.59, 11.35], [-7.66, 0.03, 11.19], [-11.93, 1.85, 11.34], [-6.14, 4.96, 12.24], [-10.63, 10.7, 12.31], [-6.09, 7.98, 13.15], [-9.08, 4.15, 13.29], [-7.63, 1.41, 14.14], [-9.13, 7.19, 14.19], [-8.96, 10.29, 15.07], [-10.58, 0.53, 15.11], [-7.47, 4.54, 15.12], [-11.96, 9.51, 16.08], [-10.46, 3.69, 16.08], [-7.47, 2.84, 17.03], [-10.58, 6.85, 17.04], [-8.96, 8.72, 17.09], [-9.13, 0.19, 17.96], [-7.63, 5.97, 18.01], [-9.08, 3.23, 18.87], [-6.09, 11.03, 19.01], [-10.62, 8.29, 19.86], [-6.13, 2.43, 19.91], [-11.95, 5.54, 20.79], [-7.59, 7.41, 20.83], [-10.46, 11.42, 20.84], [-8.97, 4.75, 21.8], [-7.47, 10.57, 21.8], [-10.46, 9.72, 22.75], [-7.59, 2.1, 22.76], [-11.95, 3.97, 22.81], [-6.13, 7.07, 23.68], [-10.62, 1.22, 23.73], [-6.09, 10.11, 24.59], [-9.21, 6.13, 24.66], [-7.59, 3.5, 25.69], [-9.1, 9.18, 25.56], [-8.9, 0.63, 26.63], [-10.57, 2.52, 26.76], [-7.53, 6.58, 26.41], [-11.91, 11.42, 27.38], [-10.44, 5.69, 27.48], [-6.69, 3.92, 29.36], [-10.58, 8.8, 28.5], [-8.91, 10.71, 28.68], [-9.22, 2.2, 29.43], [-7.64, 7.62, 29.24], [-8.56, 4.99, 30.77], [-9.92, 8.89, 42.76], [-1.53, 7.73, 39.84], [-9.9, 8.89, 37.11], [-1.46, 7.81, 34.55], [-10.23, 9.43, 31.67], [-2.74, 11.21, 42.76], [-6.31, 10.06, 39.84], [-2.72, 11.22, 37.11], [-6.4, 9.71, 34.26], [-3.14, 10.88, 31.61], [-0.35, 4.24, 42.76], [-3.92, 3.08, 39.84], [-0.33, 4.24, 37.11], [-3.77, 3.11, 35.02], [-0.26, 4.57, 31.52], [-5.14, 6.56, 42.76], [-8.71, 5.41, 39.84], [-5.12, 6.57, 37.11], [-8.79, 5.46, 34.15], [-4.85, 5.73, 31.64], [-7.53, 1.91, 42.76], [-11.1, 0.76, 39.84], [-7.51, 1.91, 37.11], [-11.29, 1.0, 34.18], [-6.58, 2.08, 32.1]], "relaxed_positions_A": [[-11.87, 8.87, 7.64], [-4.64, 6.18, 8.5], [-0.08, 0.09, 8.62], [-6.02, 3.26, 9.21], [-1.54, 5.22, 9.33], [-4.28, 9.26, 9.43], [-2.99, 2.77, 10.51], [-1.42, 8.39, 10.34], [-4.43, 7.59, 11.35], [-1.68, 0.03, 11.19], [-5.95, 1.85, 11.34], [-0.16, 4.96, 12.24], [-4.64, 10.7, 12.31], [-0.11, 7.98, 13.15], [-3.1, 4.15, 13.29], [-1.65, 1.41, 14.14], [-3.14, 7.19, 14.19], [-2.98, 10.29, 15.07], [-4.6, 0.53, 15.11], [-1.48, 4.54, 15.12], [-5.98, 9.51, 16.08], [-4.48, 3.69, 16.08], [-1.48, 2.84, 17.03], [-4.6, 6.85, 17.04], [-2.98, 8.72, 17.09], [-3.14, 0.19, 17.96], [-1.65, 5.97, 18.01], [-3.1, 3.23, 18.87], [-0.11, 11.03, 19.01], [-4.64, 8.29, 19.86], [-0.15, 2.43, 19.91], [-5.97, 5.54, 20.79], [-1.61, 7.41, 20.83], [-4.47, 11.42, 20.84], [-2.98, 4.75, 21.8], [-1.49, 10.57, 21.8], [-4.47, 9.72, 22.75], [-1.61, 2.1, 22.76], [-5.97, 3.97, 22.81], [-0.15, 7.07, 23.68], [-4.64, 1.22, 23.73], [-0.11, 10.11, 24.59], [-3.12, 6.31, 24.71], [-1.61, 3.61, 25.57], [-3.09, 9.37, 25.55], [-2.78, 0.86, 26.28], [-4.62, 2.53, 26.55], [-1.5, 6.7, 26.51], [-5.84, 11.34, 27.56], [-4.63, 5.78, 27.44], [-1.58, 5.12, 28.51], [-4.78, 8.3, 29.73], [-2.87, 11.03, 28.31], [-3.13, 2.45, 29.14], [-1.74, 8.18, 29.23], [-2.66, 2.56, 32.16], [-5.89, 8.87, 7.64], [-10.63, 6.18, 8.5], [-6.06, 0.09, 8.62], [-0.03, 3.26, 9.21], [-7.53, 5.22, 9.33], [-10.27, 9.26, 9.43], [-8.97, 2.77, 10.51], [-7.41, 8.39, 10.34], [-10.41, 7.59, 11.35], [-7.66, 0.03, 11.19], [-11.93, 1.85, 11.34], [-6.14, 4.96, 12.24], [-10.63, 10.7, 12.31], [-6.09, 7.98, 13.15], [-9.08, 4.15, 13.29], [-7.63, 1.41, 14.14], [-9.13, 7.19, 14.19], [-8.96, 10.29, 15.07], [-10.58, 0.53, 15.11], [-7.47, 4.54, 15.12], [-11.96, 9.51, 16.08], [-10.46, 3.69, 16.08], [-7.47, 2.84, 17.03], [-10.58, 6.85, 17.04], [-8.96, 8.72, 17.09], [-9.13, 0.19, 17.96], [-7.63, 5.97, 18.01], [-9.08, 3.23, 18.87], [-6.09, 11.03, 19.01], [-10.62, 8.29, 19.86], [-6.13, 2.43, 19.91], [-11.95, 5.54, 20.79], [-7.59, 7.41, 20.83], [-10.46, 11.42, 20.84], [-8.97, 4.75, 21.8], [-7.47, 10.57, 21.8], [-10.46, 9.72, 22.75], [-7.59, 2.1, 22.76], [-11.95, 3.97, 22.81], [-6.13, 7.07, 23.68], [-10.62, 1.22, 23.73], [-6.09, 10.11, 24.59], [-9.17, 6.19, 24.62], [-7.56, 3.49, 25.69], [-9.07, 9.18, 25.6], [-8.9, 0.65, 26.52], [-10.53, 2.53, 26.72], [-7.54, 6.51, 26.44], [-11.87, 11.45, 27.42], [-10.49, 5.71, 27.37], [-6.39, 3.61, 29.21], [-10.59, 8.74, 28.55], [-8.92, 10.63, 28.57], [-9.06, 2.12, 29.35], [-7.7, 7.59, 29.32], [-8.16, 4.77, 30.8], [-10.02, 8.97, 42.75], [-1.62, 7.82, 39.83], [-10.0, 8.97, 37.1], [-1.59, 7.77, 34.56], [-10.39, 9.79, 31.67], [-2.84, 11.3, 42.75], [-6.41, 10.14, 39.83], [-2.82, 11.3, 37.1], [-6.43, 9.71, 34.34], [-3.28, 10.84, 31.64], [-0.45, 4.32, 42.75], [-4.02, 3.16, 39.83], [-0.43, 4.32, 37.1], [-3.84, 3.25, 35.03], [-0.03, 4.59, 31.38], [-5.23, 6.64, 42.75], [-8.8, 5.49, 39.83], [-5.21, 6.65, 37.1], [-8.71, 5.51, 34.1], [-4.7, 5.63, 31.57], [-7.63, 1.99, 42.75], [-11.2, 0.84, 39.83], [-7.61, 2.0, 37.1], [-11.93, 1.31, 34.08], [-6.53, 2.09, 32.23]], "largest_force_eV_per_A": 0.055}, "notes_on_the_results": {"warnings": ["Sr₃As₄'s bare levels, and so the dipole, are those of its partly filled plane, and may be far from a real surface's. So may the line-up, where the crystals hardly bond.", "The joined cell has rearranged, moving an atom of As in Sr₃As₄ by 3.4 Å and an atom of Ra in Ra by 1.2 Å, and another search could end elsewhere.", "The crystals have begun to react or mix, and the values include that. These atoms have lost at least half of their shortest bonds to their own crystal, and are bonded to the other: 5 As of Sr₃As₄ (from As to Ra).", "In the joined cell, through much of the slab of Ra, some distances between neighbours have changed by about 0.5 Å beyond any strain, so it may no longer have the structure that is named."]}, "run_times": ["structure search with the learned potential PET-MAD and D3 (137 atoms): 198 s on 16 vCPUs (AMD EPYC).", "r²SCAN+rVV10 potentials and edges of a bulk crystal in our DFT code (14 atoms): 22 s on 16 vCPUs (AMD EPYC).", "HSE06 band edges of a bulk crystal in our DFT code (14 atoms): 25 s on 16 vCPUs (AMD EPYC).", "r²SCAN+rVV10 relaxation of a slab in our DFT code (137 atoms): 3,283 s on 60 vCPUs (Intel Xeon).", "r²SCAN+rVV10 single point of a slab in our DFT code (137 atoms): 2,337 s on 60 vCPUs (AMD EPYC).", "r²SCAN+rVV10 relaxation of a slab in our DFT code (112 atoms): 138 s on 16 vCPUs (AMD EPYC).", "r²SCAN+rVV10 single point of a slab in our DFT code (112 atoms): 333 s on 16 vCPUs (Intel Xeon).", "r²SCAN+rVV10 relaxation of a slab in our DFT code (25 atoms): 405 s on 16 vCPUs (Intel Xeon).", "r²SCAN+rVV10 single point of a slab in our DFT code (25 atoms): 315 s on 16 vCPUs (Intel Xeon)."]}